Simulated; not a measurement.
{"formula": "ScTa2(P2O7)3", "space_group": "P2_1/c", "property": "band gap", "method": {"name": "HSE06, without phonons or spin–orbit coupling", "program": "dft", "known_error": "In our tests HSE06 and r²SCAN disagreed on which magnets are half-metals, as on Co₂MnSi and Co₂FeSi, and we have no test of one spin's gap against measurement."}, "notes": ["HSE06 exaggerates a metal's splitting of the spins, and can make a half-metal of one that really has no such gap, or no moments.", "The calculation keeps the crystal's symmetry, so it could miss a gap that needs orbitals or charges to order, or atoms to pair.", "Spin–orbit coupling, which is left out, can open a gap in a partly filled 4d or 5d shell.", "An atomic sphere holds only a third to three quarters of a 4d or 5d ion's spin.", "The remaining notes are on the crystal's structure and ground state.", "Without a U, r²SCAN can turn an insulating oxide or halide with moments into a metal.", "r²SCAN can give a metal moments that are too large, or that the real one lacks, and can choose the wrong order."], "caution": "The crystal's structure or ground state is in some doubt; see the notes after the results.", "structure": {"cell": {"a": 6.572, "b": 8.053, "c": 16.803, "beta": 111.9}, "sites": [["Sc", "2a", 0, 0, 0], ["Ta", "4e", 0.2958, 0.0215, 0.333], ["P", "4e", 0.1774, 0.6072, 0.337], ["P", "4e", 0.2072, 0.1109, 0.517], ["P", "4e", 0.4561, 0.6067, 0.6677], ["O", "2c", 0, 0, 0.5], ["O", "4e", -0.0098, 0.0709, 0.2529], ["O", "4e", 0.1346, 0.5118, 0.4052], ["O", "4e", 0.1646, 0.2205, 0.0436], ["O", "4e", 0.2031, 0.7064, 0.8539], ["O", "4e", 0.2377, 0.1112, 0.4308], ["O", "4e", 0.2736, 0.6279, 0.5829], ["O", "4e", 0.3722, 0.5733, 0.7399], ["O", "4e", 0.3824, 0.249, 0.3073], ["O", "4e", 0.4086, 0.5562, 0.3337], ["O", "4e", 0.395, 0.0221, 0.5853]], "relaxed_in": "r²SCAN", "starting_structure": "a guess, made by putting other elements into another crystal's structure, and relaxing or resizing it with learned potentials"}, "values": {"band_gap_eV": 0.0, "gap_of_one_spin_eV": 6.07, "sizes_of_the_largest_moments_within_atomic_spheres_μB": {"Ta": 0.2}}, "ground_state": {"method": "r²SCAN", "program": "dft", "energy_above_hull_meV_per_atom": 15, "band_gap_eV": 0.0, "band_gap_with_spin_orbit_eV": 0.0, "magnetic_order": "ferromagnetic", "kind_of_order_is_decided_in_this_method": false}, "notes_on_the_results": {"notes": ["The bands touch, cross or nearly do, so any gap is under 0.05 eV.", "The band edges aren't followed once the gap has closed, so how far the bands overlap or have crossed is unknown.", "It is a half-metal in HSE06: the minority spin has a gap of 6.07 eV, with the Fermi level about 5.1 eV above the gap's lower edge.", "In r²SCAN it is a half-metal too.", "The remaining notes are on the crystal's structure and ground state.", "The magnetic order is undecided, since the lowest states are too close to rank with confidence.", "The ground state's Fermi level lies about 0.3 eV above a gap of about 4.1 eV, with 2 electrons between them for every 60 atoms. A functional without exact exchange, or a high symmetry, can spread out a carrier that the real crystal traps."]}, "run_times": {"this_property": ["HSE06 single point with band energies, 2 runs (60 atoms, 8 k-points, bands at 11 k-points, spin-polarised): 2.6 to 3.9 min each on 32 vCPUs (AMD EPYC).", "PBEsol+U single point (60 atoms, 4 k-points, spin-polarised): 78 s on 4 vCPUs (AMD EPYC).", "PBEsol+U search for the lowest filling of the orbitals (60 atoms, 4 k-points, spin-polarised, light settings): 7.0 min on 16 vCPUs (AMD EPYC).", "PBEsol+U single point (60 atoms, 4 k-points, spin-polarised): 39 s on 4 vCPUs (AMD EPYC).", "Together these used 5.4 vCPU-hours."]}}